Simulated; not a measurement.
{"property": "local vibrational modes of a defect", "host": "bixbyite Y₂O₃", "formula": "Y2O3", "defect": "Si on a site of Y paired with a vacancy of O", "symbol": "Si_Y–v_O", "charge": "+1", "space_group_of_the_host": "Ia-3", "series": ["Local modes of Si on a site of Y paired with another defect, in bixbyite Y₂O₃", "Local modes of Si_Y–v_O in bixbyite Y₂O₃, by charge", "Local modes of Si_Y–v_O(+1) across hosts"], "method": "Every value is calculated by DFT, and not measured, in the plane-wave PAW program VASP 6.6.1, and is in the meta-GGA r²SCAN unless it's under another method's name. The cell has 80 sites, on the lattice of r²SCAN in our DFT code, with one mean-value k-point, a cutoff of 500 eV and the PAW files O_GW_new, Si and Y_sv. Its charge has a uniform background, and its forces no correction for that. Each run began with a rough one in PBEsol, from neutral atoms, whose mismatch in charge can set off a BRMIX warning there. The form and spin that it starts from were the lowest at this charge in HSE06, in a search of many sites, shapes and spins in our DFT code, on an earlier build, in which this charge is stable for some Fermi levels. That leaves out states whose carrier spreads into the host's bands. Such a search misses a lower form in about 4% of cases. r²SCAN relaxed that start, and moved the light atom (Si#1) by ±0.02 Å along three axes. The other force constants began as the perfect supercell's in r²SCAN, with guessed springs for new bonds. Those that a local mode needs were then calculated, by further moves along it, until at least 95% of it lay along calculated moves. That analysis is by our own code. To compare methods, the screened hybrid HSE06 and the GGAs PBEsol and RPBE were each set to relax the defect in that cell, and to move it there along the highest of those modes, up to three (only the highest of a degenerate set), allowing for a small change in their shape. All keep that one lattice. Each method's own would change its values. There is no dispersion term, spin–orbit coupling, temperature or zero-point expansion of the lattice.", "lab_check": "For modes of heavier atoms, r²SCAN passed a check against 45 measured lines in semiconductors, with none in an oxide. It found no mode for one. Its harmonic values of the rest were 2.0% off on average and 9% at worst, and its changes between defects in one host were 8% off, with the right sign in 269 of the 270 that were over 3%. HSE06 was about 2% off, and PBEsol and RPBE 3 to 4% too low. Over both H and heavier atoms, 45 isotope shifts were 4.6% off. Most of the measured lines were read in abstracts, reviews and tables, and no mode in a gap of the host's bands was among them.", "known_error": "In 95 defects in oxides, nitrides and other crystals with wide gaps, a cell of about twice this size changed local modes by 0.5% on average and 2.6% at most, but for one that relaxed otherwise. A 2×2×2 k-mesh changed those of about 120 defects by 0.2% on average and 3% at most. Harder PAW files at 950 eV changed 115 defects' modes by 0.5% on average and 7% at most. Moving every atom changed three defects' by at most 0.2%. A mode near a band's edge can count as local in one cell and not in another, and one can be missed if it's weakly localised, above all in a gap, or if it lies mostly on a displaced neighbour. Under 1,000 cm⁻¹ HSE06's values, which come from its forces, are now and then rough. ", "definitions": "A local mode here lies outside the perfect crystal's phonon bands (over 1% above their top, or in a gap and 2.5% clear of them), and has at least 30% of its kinetic energy on the light atoms and their neighbours. The defect's other atoms may have modes of their own, which are given apart, and only where they were calculated and lie over 2% above the bands. The point group is that of the atoms within about 3 Å of the defect, to 0.05 Å. Modes that it makes degenerate are given as one, at their mean, since the cell's shape and its k-points can split them, and can lower the point group too. Wavenumbers are harmonic unless they're called anharmonic, and are for each element's commonest isotope. Whether a mode shows in infrared absorption or Raman scattering isn't calculated. A light atom's force constants and own wavenumbers are with every other atom held, along its three principal axes, and aren't lines of a spectrum. Its quartiles are those of the wavenumbers among which its kinetic energy along that axis is shared once all atoms move. Inside the host's bands these are rough, since they rest mostly on the perfect crystal's force constants, and are no sharp lines. A small v is a vacancy.", "structure_in_r²SCAN": {"shape": "One Si lies 0.36 Å from a 6-fold site of Y, with 3 O at 1.73 to 1.74 Å. A 4-fold site of O is empty, 2.47 Å from the Si.", "point_group": "C1", "atoms_Å": {"Si#1": "0.000 0.000 0.000", "O#2": "1.085 -0.941 0.960", "O#3": "1.091 0.886 -1.006", "O#4": "-0.800 -1.070 -1.120", "O#5": "-1.825 1.788 -1.466", "O#6": "-1.847 -1.722 1.580"}, "largest_force_left_eV/Å": 0.008}, "electrons_in_r²SCAN": {"net_spin_μB": 0, "least_gap_within_one_spin_at_the_k_point_eV": 2.28, "energies_of_other_net_spins_above_it_unrelaxed_eV": {"2 μB": 1.72}}, "top_of_the_host's_phonon_bands_in_r²SCAN": "619 cm⁻¹, from the force constants of a perfect cell of 160 sites. Those lack the long-range field of the longest longitudinal optical waves, which may lie higher, or in a gap. Without that field a gap among the optical bands can also close, and a mode in it then isn't listed.", "local_modes": [{"r²SCAN_wavenumber_cm⁻¹": 689, "degeneracy": 1, "lies": "11% above the host's phonon bands", "shares_of_its_kinetic_energy": {"Si#1": 0.29, "O#2": 0.23, "O#3": 0.21, "O#5": 0.02}, "moves_for_a_longest_of_1": {"Si#1": "-0.09 0.50 -0.69", "O#2": "0.59 -0.62 0.52", "O#3": "-0.54 -0.48 0.64", "O#4": "0.12 0.06 0.22", "O#5": "-0.17 0.08 0.25", "O#6": "0.19 0.03 0.20"}, "changes_of_bonds_with_those_moves": {"Si#1–O#2": 1.71, "Si#1–O#3": -1.57, "Si#1–O#4": -0.42}, "direction_of_Si#1's_move": "11° from a ⟨110⟩ direction", "isotopes_in_r²SCAN": [{"change": "³⁰Si in place of ²⁸Si at Si#1", "wavenumber_cm⁻¹": 682, "shift_cm⁻¹": -6.5}], "by_method_cm⁻¹": {"r²SCAN": 689, "HSE06": 694, "PBEsol": 653, "RPBE": 657}, "methods'_range_as_%_of_their_mean": 6.1}, {"r²SCAN_wavenumber_cm⁻¹": 680, "degeneracy": 1, "lies": "10% above the host's phonon bands", "shares_of_its_kinetic_energy": {"O#3": 0.32, "O#2": 0.27, "Si#1": 0.2}, "moves_for_a_longest_of_1": {"Si#1": "-0.60 -0.05 0.00", "O#2": "0.59 -0.52 0.46", "O#3": "0.65 0.47 -0.59", "O#4": "0.07 0.06 0.04", "O#5": "0.11 0.03 -0.14", "O#6": "0.09 -0.05 0.10"}, "changes_of_bonds_with_those_moves": {"Si#1–O#2": 1.26, "Si#1–O#3": 1.4, "Si#1–O#4": -0.4}, "direction_of_Si#1's_move": "4° from a ⟨100⟩ direction", "isotopes_in_r²SCAN": [{"change": "³⁰Si in place of ²⁸Si at Si#1", "wavenumber_cm⁻¹": 675, "shift_cm⁻¹": -4.4}], "by_method_cm⁻¹": {"r²SCAN": 680, "HSE06": 684, "PBEsol": 642, "RPBE": 651}, "methods'_range_as_%_of_their_mean": 6.3}, {"r²SCAN_wavenumber_cm⁻¹": 656, "degeneracy": 1, "lies": "6% above the host's phonon bands, but so near them that the longest longitudinal optical waves, which the cell lacks, may reach it", "motion": "It mainly stretches O#4–Si#1.", "shares_of_its_kinetic_energy": {"O#4": 0.22, "O#6": 0.19, "Si#1": 0.14, "O#5": 0.08, "O#2": 0.06}, "moves_for_a_longest_of_1": {"Si#1": "0.16 0.55 0.22", "O#2": "0.30 -0.39 0.16", "O#3": "-0.08 -0.09 -0.04", "O#4": "-0.45 -0.69 -0.57", "O#5": "0.06 -0.32 -0.51", "O#6": "-0.24 -0.46 -0.76"}, "changes_of_bonds_with_those_moves": {"Si#1–O#2": 0.56, "Si#1–O#3": -0.33, "Si#1–O#4": 1.55}, "isotopes_in_r²SCAN": [{"change": "³⁰Si in place of ²⁸Si at Si#1", "wavenumber_cm⁻¹": 653, "shift_cm⁻¹": -3.1}], "by_method_cm⁻¹": {"r²SCAN": 656, "HSE06": 662, "PBEsol": 627, "RPBE": 636}, "methods'_range_as_%_of_their_mean": 5.4}], "light_atoms_in_r²SCAN": [{"atom": "Si#1", "neighbours_Å": {"O#2": 1.727, "O#3": 1.729, "O#4": 1.743}, "principal_axes": [{"axis": "0.26 -0.47 0.85", "force_constant_eV/Å²": 23.2, "own_wavenumber_cm⁻¹": 475, "quartiles_cm⁻¹": [260, 390, 690]}, {"axis": "0.77 0.63 0.11", "force_constant_eV/Å²": 21.1, "own_wavenumber_cm⁻¹": 453, "quartiles_cm⁻¹": [200, 370, 600]}, {"axis": "-0.58 0.62 0.52", "force_constant_eV/Å²": 16.6, "own_wavenumber_cm⁻¹": 402, "quartiles_cm⁻¹": [220, 360, 470]}]}], "bonds_by_method_Å": {"mean from Si#1 to O#2, O#3 and O#4": {"r²SCAN": 1.733, "HSE06": 1.73, "PBEsol": 1.752, "RPBE": 1.757}}, "host_crystal": {"primitive_cell_Å": ["5.3045 5.3045 5.3045", "5.3045 -5.3045 -5.3045", "-5.3045 5.3045 -5.3045"], "supercell_matrices": {"80 sites": [[1, 0, 1], [0, 1, 1], [-1, -1, 0]]}}, "run_times": ["r²SCAN relaxation, force constants and local modes, in VASP, in the small cell (79 atoms): 2,333 s on 16 vCPUs (Intel Xeon).", "HSE06 relaxation and displacements, in VASP, in the small cell (79 atoms): 4,046 s on 32 vCPUs (Intel Xeon).", "PBEsol relaxation and displacements, in VASP, in the small cell (79 atoms): 1,023 s on 16 vCPUs (AMD EPYC).", "RPBE relaxation and displacements, in VASP, in the small cell (79 atoms): 876 s on 16 vCPUs (Intel Xeon).", "r²SCAN single point at another spin, in VASP, in the small cell (79 atoms): 763 s on 16 vCPUs (AMD EPYC)."]}